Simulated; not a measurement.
{"material": "perovskite SrTiO₃ with 3 Hf for Ti in 8 formula units, with its cations in a quasi-random order, stress-free", "wanted": "its energy against competing phases", "series": ["perovskite SrTiO₃ with 3 M for Ti in 8 formula units, with its cations in a quasi-random order, stress-free: M changes", "perovskite SrTiO₃ with n times 1 Hf for Ti, with its cations in a quasi-random order, stress-free: the share changes", "perovskite ATiO₃ with 3 Hf for Ti in 8 formula units, with its cations in a quasi-random order, stress-free: A changes"], "method": "Plane-wave PAW DFT in VASP 6.6.1 (a patched build, r10), at 0 K and without spin, in a neutral periodic cell, Sr₈Ti₅Hf₃O₂₄. It has a cutoff of 600 eV, mostly the GW potentials, a correction for Pulay stress, and 8 k-points, moved a quarter of a step off Γ. Its cations' order is the one in that cell whose pair correlations are nearest to a random alloy's. The learned potential PET-MAD searched for distortions from 34 shaken starts, and PBEsol relaxed its lowest 2 minima and went on from the lowest. As the cell repeats, its added Hf atoms form endless sheets of sites under 4 Å apart. Each functional relaxed the atoms and the lattice itself, and went on downhill wherever a vibration at Γ was unstable, alone or with a strain, whose stiffness was taken from the learned potential. So only distortions with this cell's period were tried. Each other phase has its own search and relaxations, in a cell and on a k-mesh of its own. HSE06's energies are for the r²SCAN+rVV10 structures, as PBEsol's on a fine k-mesh plus the hybrid's change from it on a coarse one.", "definitions": "A formula unit is that of the undoped host, SrTiO₃, with its share of any added or missing atoms. Energies have no zero-point or thermal part, and no surfaces. A cell's framework is the bonds of the cations on Ti's sites, up to 1.3 times each one's mean length. The cell counts as its phase while it keeps most of the ideal framework's bonds, gains few others, and keeps roughly its shape, so it may be tilted, distorted, or rebuilt around a dopant. Coordinations are Hoppe's effective ones. Other compounds of these elements, which weren't tried, may lie lower.", "known_errors": ["These energies have no check against measurements for such oxides.", "In four cases, finer k-meshes moved these energies by up to 1.5 meV per formula unit (6% of that difference), and HSE06's by up to 4 meV (1% of that one).", "A doped cell is one arrangement, and not an average over them. So the arrangement, and the cell's shape, can decide the sign of a change, and of a trend with the share.", "The learned potential slightly favours polar forms. Of the first 135 cells that were searched again from another seed, two ended lower, by 1 and 4 meV per formula unit. "], "a_formula_unit_could_split_into": {"perovskite SrTiO₃": 0.625, "perovskite SrHfO₃": 0.375}, "its energy over the compounds into which it could split, in meV per formula unit": {"r²SCAN+rVV10": 66.1, "PBEsol": 65.1, "LDA": 72.7, "HSE06": 67.9, "methods_agree_on_the_sign": "yes"}, "each_phase_in_r²SCAN+rVV10": {"perovskite": {"space_group": "P1", "a_b_c_A": [3.962, 3.963, 3.983], "volume_per_formula_unit_A3": 62.54, "mean_bond_A_and_coordination": {"Sr": [2.723, 10.1], "Hf": [2.057, 6.0], "Ti": [1.954, 5.7]}, "framework's_bonds": {"ideal": 48, "lost": 0, "new": 0}, "largest_shift_from_an_ideal_site_A": 0.48, "HSE06_gap_eV": 3.88}, "perovskite SrTiO₃": {"space_group": "Cc", "a_b_c_A": [3.899, 3.899, 3.894], "volume_per_formula_unit_A3": 59.2, "mean_bond_A_and_coordination": {"Sr": [2.743, 11.7], "Ti": [1.949, 5.9]}, "framework's_bonds": {"ideal": 24, "lost": 0, "new": 0}, "largest_shift_from_an_ideal_site_A": 0.13, "HSE06_gap_eV": 3.49}, "perovskite SrHfO₃": {"space_group": "Pnma", "a_b_c_A": [4.078, 4.078, 4.071], "volume_per_formula_unit_A3": 67.69, "mean_bond_A_and_coordination": {"Sr": [2.687, 8.2], "Hf": [2.078, 6.0]}, "framework's_bonds": {"ideal": 24, "lost": 0, "new": 0}, "largest_shift_from_an_ideal_site_A": 0.41, "HSE06_gap_eV": 5.86}}, "run_times": ["a search with the learned potential PET-MAD, 3 runs (20 to 40 atoms): 61 to 218 s each on 16 vCPUs (AMD EPYC).", "PBEsol relaxation in VASP, 3 runs (40 atoms): 333 to 479 s each on 32 vCPUs (AMD EPYC).", "PBEsol forces on displaced atoms in VASP, 13 runs (40 atoms): 1,188 to 2,790 s each on 32 vCPUs (AMD EPYC, Intel Xeon).", "r²SCAN+rVV10 relaxation in VASP (40 atoms): 1,646 s on 32 vCPUs (Intel Xeon).", "PBEsol permittivity and Born charges by perturbation theory in VASP, 2 runs (40 atoms): 1,598 to 1,977 s each on 32 vCPUs (AMD EPYC).", "r²SCAN+rVV10 forces on displaced atoms in VASP, 10 runs (40 atoms): 748 to 1,289 s each on 32 vCPUs (AMD EPYC, Intel Xeon).", "r²SCAN+rVV10 relaxation under constant forces in VASP, 7 runs (40 atoms): 888 to 1,882 s each on 32 vCPUs (AMD EPYC, Intel Xeon).", "r²SCAN+rVV10 levels on a fine mesh in VASP (40 atoms): 775 s on 32 vCPUs (AMD EPYC).", "PBEsol relaxation under constant forces in VASP, 2 runs (40 atoms): 616 to 1,185 s each on 32 vCPUs (AMD EPYC, Intel Xeon).", "PBEsol levels on a fine mesh in VASP, 2 runs (40 atoms): 821 to 825 s each on 32 vCPUs (AMD EPYC).", "LDA relaxation in VASP (40 atoms): 843 s on 32 vCPUs (AMD EPYC).", "LDA forces on displaced atoms in VASP, 4 runs (40 atoms): 169 to 1,724 s each on 32 vCPUs (AMD EPYC, Intel Xeon).", "LDA permittivity and Born charges by perturbation theory in VASP (40 atoms): 1,364 s on 32 vCPUs (AMD EPYC).", "LDA relaxation under constant forces in VASP, 2 runs (40 atoms): 284 to 1,084 s each on 32 vCPUs (AMD EPYC, Intel Xeon).", "LDA levels on a fine mesh in VASP (40 atoms): 758 s on 32 vCPUs (AMD EPYC).", "HSE06 single point in VASP, 3 runs (20 to 40 atoms): 371 to 1,529 s each on 32 vCPUs (AMD EPYC).", "dielectric-dependent hybrid single point in VASP (40 atoms): 2,798 s on 32 vCPUs (AMD EPYC).", "PBEsol relaxation in VASP, 4 runs (20 atoms): 121 to 316 s each on 16 vCPUs (AMD EPYC, Intel Xeon).", "PBEsol forces on displaced atoms in VASP, 4 runs (20 atoms): 451 to 1,289 s each on 16 vCPUs (AMD EPYC, Intel Xeon).", "r²SCAN+rVV10 relaxation in VASP, 3 runs (20 atoms): 293 to 1,237 s each on 16 vCPUs (AMD EPYC).", "PBEsol permittivity and Born charges by perturbation theory in VASP, 2 runs (20 atoms): 544 to 1,308 s each on 16 vCPUs (AMD EPYC).", "r²SCAN+rVV10 forces on displaced atoms in VASP, 5 runs (20 atoms): 593 to 840 s each on 16 vCPUs (AMD EPYC).", "LDA relaxation in VASP, 2 runs (20 atoms): 301 to 856 s each on 16 vCPUs (AMD EPYC).", "LDA forces on displaced atoms in VASP, 5 runs (20 atoms): 120 to 584 s each on 16 vCPUs (AMD EPYC).", "PBEsol levels on a fine mesh in VASP, 2 runs (20 atoms): 176 to 229 s each on 16 vCPUs (AMD EPYC)."]}